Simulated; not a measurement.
{"formula": "Sc4Ag3Ga", "space_group": "R-3m", "property": "Bader charges", "method": {"name": "r²SCAN, with Bader's analysis of the density", "program": "our DFT code", "known_error": "In our tests on over 100 crystals, our DFT code's and VASP's mean charges of an element differed by 0.01 e in the median, and by about 0.3 e at most, in perchlorates, where our DFT code's match a calculation with all the electrons."}, "notes": ["A Bader charge is not an oxidation state: in a salt it's usually smaller, and in an alloy it also counts how the atoms share the space.", "Our own script averages the atoms' charges, and gives any maximum of the density on a bond between two like atoms of a non-metal or metalloid to those atoms.", "Electrons between the atoms, as in an electride, count as an atom's unless the density has a maximum there."], "values": {"mean_charges_e": {"Sc": 1.52, "Ag": -1.5, "Ga": -1.59}, "mean_basin_volumes_Å3": {"Sc": 12.1, "Ag": 27.2, "Ga": 27.3}}, "structure": {"cell": {"a": 4.805, "c": 23.604}, "sites": [["Sc", "6c", 0, 0, 0.1266], ["Sc", "6c", 0, 0, 0.3764], ["Ag", "3a", 0, 0, 0], ["Ag", "6c", 0, 0, 0.2515], ["Ga", "3b", 0, 0, 0.5]], "relaxed_in": "r²SCAN", "starting_structure": "a guess, made by putting other elements into a known structure and scaling its cell"}, "ground_state": {"method": "r²SCAN", "program": "our DFT code", "energy_above_hull_meV_per_atom": 12, "magnetic_order": "none"}, "run_times": {"this_property": ["Our DFT code, r²SCAN single point with Bader charges (8 atoms, 500 k-points): 18 s on 4 vCPUs (Intel Xeon)."]}}